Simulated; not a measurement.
{"material": "P6/mmm NbB₂(0001) on F-43m SiGe(110)", "family": "metals on semiconductors and insulators", "design": {"substrate": "SiGe", "film": "NbB2", "fit": 1}, "method": "One abrupt interface between two stoichiometric slabs in vacuum, at 0 K, with the film strained to the substrate. Each crystal was relaxed beforehand in r²SCAN+rVV10 in VASP. The learned potential PET-MAD ranked its faces and endings, and with D3 chose the arrangement, and but for a ferromagnet set the film's thinning and inner displacements and each slab's far face, which DFT holds as they are. r²SCAN+rVV10 in our DFT code (PAW, 480 eV, dipole correction) relaxed up to 6 Å on each side of the interface, and the same atoms of each slab alone, for up to three pairs of endings. The values are those of the pair with the highest work of separation less what its two cuts cost in the potential. Band edges are those of the unstrained bulk crystals in HSE06, plus any spin–orbit shift from r²SCAN in VASP, lined up by the atoms' potentials in each slab's middle, and followed to the interface along any field there.", "check_against_measurements": {"summary": "The barriers were compared with published measurements on 249 pairs, whatever face was measured and with a pair's two barriers related by its measured gap, and were 0.45 eV off for electrons and 0.53 for holes (root mean square), with the largest misses on wide gaps. Their differences between two substrates under one metal beat predicting none, though for electrons only narrowly without the gaps of over 5 eV, but those between two metals on one substrate didn't: they were 0.44 eV off against 0.38, though 70% of those measured at 0.2 eV or more had the right sign. The works were compared with those of 62 pairs, mostly from liquid drops on ceramics or glass and then raised by 28% (the median by which the solid metals' calculated surface energies exceed their liquids' measured surface tensions), and were 0.76 J/m² too high on average, most of all on nitrides, SiC and diamond, and their differences were worse than predicting none (1.04 against 0.54 J/m²). The dipole is unchecked. Where two metals' barriers were calculated to differ by 0.65 eV or more, the measured difference was typically a third of that, so a ranking of metals is the calculation's, and may not hold in real contacts. The 25 electron barriers that were calculated at 0.6 eV or less, with 1.5 eV or more for holes, were 0.5 eV too low on average. About a fifth of the library was added after this comparison: most of its magnets, ordered alloys and semimetals, every crystal of over 24 atoms, and those with Pr, Nd or a noble gas. Eleven electron barriers with those metals, seven of them Cr's, were then 0.77 eV off, or 0.43 without Cr on BN, which was 2.2 eV too low. Three more were stopped unfinished.", "properties": {"electron barrier": {"bar": "missed, with an error in a change of substrate of 0.63 eV, against a bar of 0.40 and 1.31 for predicting no change", "least_change_taken_as_resolved": "0.65 eV"}, "hole barrier": {"bar": "missed, with an error in a change of substrate of 0.80 eV, against a bar of 0.40 and 1.71 for predicting no change", "least_change_taken_as_resolved": "0.8 eV"}}, "failed": {"a barrier's change between two metals on one substrate": "an error of 0.44 eV, against a bar of 0.40 and 0.38 for predicting no change", "work of separation": "an error in a change of 1.04 J/m², against a bar of 0.45 and 0.54 for predicting no change"}}, "warnings": ["Nothing tests whether the two crystals would react, or whether this interface could be grown. Other faces, endings or oxygen contents can give very different values."], "caution": "Some of these results are doubtful; see the notes after them.", "substrate": {"formula": "SiGe", "space_group": "F-43m", "lattice_lengths_A": [5.53, 5.53, 5.53], "face": "(110)", "cells_in_the_ending": 1, "outer_planes_before_relaxing": "SiGe, SiGe at 2.0 Å", "hse06_gap_eV": 1.01, "spin_orbit_coupling_included": true, "bare_ionisation_energy_eV": 5.19, "bare_electron_affinity_eV": 4.18}, "film": {"formula": "NbB2", "space_group": "P6/mmm", "lattice_lengths_A": [3.098, 3.098, 3.32], "face": "(0001)", "cells_in_the_ending": 1, "outer_planes_before_relaxing": "Nb, B₂ at 1.7 Å", "bare_work_function_eV": 4.56}, "fit": "10 cells of NbB₂(0001) on 4 of SiGe(110), with [1-100] along [001], in 86.5 Å² and 224 atoms; the film is strained by +3.1% and +1.0% in the plane and −1.2% along its normal", "values": {"electron_barrier_eV": 0.73, "hole_barrier_eV": 0.28, "work_of_separation_J_per_m2": 3.98, "shortest_distance_across_A": 2.54, "interface_dipole_eV": -0.34}, "standard_errors": {}, "definitions": {"electron_barrier_eV": "The substrate's conduction edge less the Fermi level.", "hole_barrier_eV": "The Fermi level less the substrate's valence edge.", "work_of_separation_J_per_m2": "The energy to part the interface into two relaxed slabs, with the film still strained.", "shortest_distance_across_A": "The shortest distance between an atom of the substrate and one of the film.", "interface_dipole_eV": "How far joining raises the film's levels against the substrate's, from where a common vacuum level puts them."}, "search": ["the learned potential PET-MAD, with D3's dispersion, relaxed 32 placings of 2 pairs of endings, and has a work of separation of 3.86 J/m² for this one", "SiGe ends, before relaxing and in one cell of its face, in SiGe, SiGe at 2.0 Å", "NbB₂ ends, before relaxing and in one cell of its face, in Nb, B₂ at 1.7 Å"], "other_endings": [], "bonding": "shortest distance across 2.54 Å (Nb–Si, the film's atom first); contacts within 1.17 times their covalent radii and 0.7 Å of both atoms' shortest: Nb–Si 13.9 per nm² at 2.54–2.79 Å, Nb–Ge 13.9 per nm² at 2.55–3.23 Å", "structure": {"cell_A": [[0.0, 5.53, 0.0], [-15.643, 0.0, 0.0], [0.0, 0.0, 50.4]], "symbols": "Ge Si Ge Si Ge Si Ge Si Ge Si Ge Si Ge Si Ge Si Ge Si Ge Si Ge Si Ge Si H H Ge Si Ge Si Ge Si Ge Si Ge Si Ge Si Ge Si Ge Si Ge Si Ge Si Ge Si Ge Si H H Ge Si Ge Si Ge Si Ge Si Ge Si Ge Si Ge Si Ge Si Ge Si Ge Si Ge Si Ge Si H H Ge Si Ge Si Ge Si Ge Si Ge Si Ge Si Ge Si Ge Si Ge Si Ge Si Ge Si Ge Si H H B B Nb B B Nb B B Nb B B Nb B B Nb B B Nb B B Nb B B Nb B B Nb B B Nb B B Nb B B Nb B B Nb B B Nb B B Nb B B Nb B B Nb B B Nb B B Nb B B Nb B B Nb B B Nb B B Nb B B Nb B B Nb B B Nb B B Nb B B Nb B B Nb B B Nb B B Nb B B Nb B B Nb B B Nb B B Nb B B Nb B B Nb B B Nb B B Nb B B Nb", "substrate_atoms": 104, "positions_from_the_learned_potential_A": [[-9.77, 2.75, 8.31], [-7.81, 1.4, 8.3], [-11.72, 0.0, 10.23], [-9.77, 4.15, 10.23], [-9.77, 2.77, 12.18], [-11.73, 1.38, 12.18], [-11.73, 0.0, 14.14], [-9.78, 4.15, 14.14], [-9.78, 2.77, 16.09], [-11.73, 1.38, 16.09], [-11.73, 5.53, 18.05], [-9.78, 4.15, 18.05], [-9.78, 2.77, 20.0], [-11.73, 1.38, 20.0], [-11.73, 0.0, 21.96], [-9.78, 4.15, 21.96], [-9.78, 2.77, 23.92], [-11.73, 1.38, 23.92], [-11.74, 5.39, 25.78], [-9.77, 4.08, 25.9], [-9.83, 2.58, 27.77], [-11.74, 1.11, 27.75], [-11.7, 5.5, 29.89], [-10.4, 3.27, 29.97], [-9.77, 3.64, 7.06], [-7.81, 0.52, 7.09], [-5.86, 2.75, 8.31], [-3.9, 1.4, 8.3], [-7.81, 0.0, 10.23], [-5.86, 4.15, 10.23], [-5.86, 2.77, 12.18], [-7.82, 1.38, 12.18], [-7.82, 0.0, 14.14], [-5.87, 4.15, 14.14], [-5.87, 2.77, 16.09], [-7.82, 1.38, 16.09], [-7.82, 5.53, 18.05], [-5.87, 4.15, 18.05], [-5.87, 2.77, 20.0], [-7.82, 1.38, 20.0], [-7.82, 0.0, 21.96], [-5.87, 4.15, 21.96], [-5.87, 2.77, 23.92], [-7.82, 1.38, 23.92], [-7.82, 5.52, 25.88], [-5.87, 4.19, 25.86], [-5.86, 2.88, 27.84], [-7.77, 1.39, 27.83], [-7.66, 0.47, 29.99], [-5.7, 3.89, 30.03], [-5.86, 3.64, 7.06], [-3.9, 0.52, 7.09], [-1.95, 2.75, 8.31], [-15.64, 1.4, 8.3], [-3.9, 0.0, 10.23], [-1.95, 4.15, 10.23], [-1.95, 2.77, 12.18], [-3.91, 1.38, 12.18], [-3.91, 0.0, 14.14], [-1.96, 4.15, 14.14], [-1.96, 2.77, 16.09], [-3.91, 1.38, 16.09], [-3.91, 5.53, 18.05], [-1.96, 4.15, 18.05], [-1.96, 2.77, 20.0], [-3.91, 1.38, 20.0], [-3.91, 0.0, 21.96], [-1.96, 4.15, 21.96], [-1.96, 2.77, 23.92], [-3.91, 1.38, 23.92], [-3.92, 0.05, 25.87], [-1.96, 4.25, 25.8], [-1.97, 2.99, 27.76], [-3.88, 1.56, 27.73], [-3.55, 0.75, 29.89], [-2.1, 4.08, 29.95], [-1.95, 3.64, 7.06], [-15.63, 0.52, 7.09], [-13.68, 2.75, 8.31], [-11.72, 1.4, 8.3], [-15.64, 0.0, 10.23], [-13.68, 4.15, 10.23], [-13.68, 2.77, 12.18], [-15.64, 1.38, 12.18], [0.0, 0.0, 14.14], [-13.69, 4.15, 14.14], [-13.69, 2.77, 16.09], [0.0, 1.38, 16.09], [0.0, 5.53, 18.05], [-13.69, 4.15, 18.05], [-13.69, 2.77, 20.0], [0.0, 1.38, 20.0], [0.0, 0.0, 21.96], [-13.69, 4.15, 21.96], [-13.69, 2.77, 23.92], [0.0, 1.38, 23.92], [-15.63, 0.03, 25.9], [-13.71, 4.09, 25.91], [-13.63, 2.59, 27.8], [-0.1, 1.49, 27.82], [-0.58, 0.72, 29.98], [-13.0, 3.26, 30.0], [-13.68, 3.64, 7.06], [-11.72, 0.52, 7.09], [-11.65, 3.85, 43.34], [-13.21, 2.94, 43.34], [-11.65, 2.01, 41.74], [-11.65, 3.85, 40.08], [-13.21, 2.94, 40.08], [-11.65, 2.01, 38.44], [-11.65, 3.85, 36.8], [-13.21, 2.94, 36.8], [-11.65, 2.03, 35.15], [-11.64, 3.87, 33.5], [-13.2, 2.95, 33.53], [-11.66, 2.01, 31.94], [-14.78, 3.85, 43.34], [-0.7, 2.94, 43.34], [-14.78, 2.01, 41.74], [-14.77, 3.85, 40.08], [-0.7, 2.94, 40.08], [-14.77, 2.01, 38.44], [-14.77, 3.85, 36.8], [-0.7, 2.94, 36.8], [-14.77, 2.01, 35.15], [-14.77, 3.84, 33.54], [-0.69, 2.91, 33.52], [-14.75, 2.03, 32.0], [-13.21, 1.08, 43.34], [-14.78, 0.17, 43.34], [-13.21, 4.77, 41.74], [-13.21, 1.09, 40.08], [-14.78, 0.17, 40.08], [-13.21, 4.78, 38.44], [-13.21, 1.09, 36.8], [-14.77, 0.17, 36.8], [-13.21, 4.79, 35.16], [-13.21, 1.11, 33.52], [-14.77, 0.19, 33.53], [-13.23, 4.81, 32.03], [-2.26, 3.85, 43.34], [-3.83, 2.94, 43.34], [-2.26, 2.01, 41.74], [-2.26, 3.85, 40.08], [-3.83, 2.94, 40.08], [-2.26, 2.01, 38.44], [-2.26, 3.85, 36.8], [-3.83, 2.94, 36.8], [-2.26, 2.0, 35.14], [-2.27, 3.83, 33.52], [-3.83, 2.9, 33.48], [-2.22, 2.03, 31.92], [-0.7, 1.08, 43.34], [-2.26, 0.17, 43.34], [-0.7, 4.77, 41.74], [-0.7, 1.09, 40.08], [-2.26, 0.17, 40.08], [-0.7, 4.78, 38.44], [-0.7, 1.09, 36.8], [-2.26, 0.17, 36.8], [-0.7, 4.77, 35.16], [-0.7, 1.08, 33.51], [-2.27, 0.16, 33.48], [-0.68, 4.74, 32.06], [-5.39, 3.85, 43.34], [-6.96, 2.94, 43.34], [-5.39, 2.01, 41.74], [-5.39, 3.85, 40.08], [-6.95, 2.94, 40.08], [-5.39, 2.01, 38.44], [-5.39, 3.85, 36.8], [-6.95, 2.94, 36.8], [-5.38, 2.0, 35.14], [-5.38, 3.82, 33.52], [-6.96, 2.92, 33.52], [-5.42, 2.0, 31.95], [-3.83, 1.08, 43.34], [-5.39, 0.17, 43.34], [-3.83, 4.77, 41.74], [-3.83, 1.09, 40.08], [-5.39, 0.17, 40.08], [-3.82, 4.78, 38.44], [-3.82, 1.09, 36.8], [-5.39, 0.17, 36.8], [-3.83, 4.76, 35.14], [-3.82, 1.07, 33.47], [-5.39, 0.16, 33.49], [-3.85, 4.71, 31.93], [-8.52, 3.85, 43.34], [-10.08, 2.94, 43.34], [-8.52, 2.01, 41.74], [-8.52, 3.85, 40.08], [-10.08, 2.94, 40.08], [-8.52, 2.01, 38.44], [-8.52, 3.85, 36.8], [-10.08, 2.94, 36.8], [-8.52, 2.02, 35.15], [-8.53, 3.86, 33.53], [-10.1, 2.96, 33.52], [-8.55, 2.05, 32.0], [-6.95, 1.08, 43.34], [-8.52, 0.17, 43.34], [-6.96, 4.77, 41.74], [-6.95, 1.09, 40.08], [-8.52, 0.17, 40.08], [-6.95, 4.78, 38.44], [-6.95, 1.09, 36.8], [-8.52, 0.17, 36.8], [-6.95, 4.78, 35.16], [-6.96, 1.09, 33.51], [-8.52, 0.2, 33.53], [-6.97, 4.75, 32.07], [-10.08, 1.08, 43.34], [-11.65, 0.17, 43.34], [-10.08, 4.77, 41.74], [-10.08, 1.09, 40.08], [-11.65, 0.17, 40.08], [-10.08, 4.78, 38.44], [-10.08, 1.09, 36.8], [-11.65, 0.17, 36.8], [-10.08, 4.79, 35.16], [-10.09, 1.12, 33.51], [-11.64, 0.19, 33.52], [-10.05, 4.82, 31.99]], "relaxed_positions_A": [[-9.77, 2.75, 8.31], [-7.81, 1.4, 8.3], [-11.72, 0.0, 10.23], [-9.77, 4.15, 10.23], [-9.77, 2.77, 12.18], [-11.73, 1.38, 12.18], [-11.73, 0.0, 14.14], [-9.78, 4.15, 14.14], [-9.78, 2.77, 16.09], [-11.73, 1.38, 16.09], [-11.73, 5.53, 18.05], [-9.78, 4.15, 18.05], [-9.78, 2.77, 20.0], [-11.73, 1.38, 20.0], [-11.73, 0.0, 21.96], [-9.78, 4.15, 21.96], [-9.78, 2.77, 23.92], [-11.73, 1.38, 23.92], [-11.73, 5.44, 25.8], [-9.77, 4.1, 25.9], [-9.83, 2.63, 27.8], [-11.73, 1.15, 27.79], [-11.72, 5.62, 29.98], [-10.08, 3.14, 30.11], [-9.77, 3.64, 7.06], [-7.81, 0.52, 7.09], [-5.86, 2.75, 8.31], [-3.9, 1.4, 8.3], [-7.81, 0.0, 10.23], [-5.86, 4.15, 10.23], [-5.86, 2.77, 12.18], [-7.82, 1.38, 12.18], [-7.82, 0.0, 14.14], [-5.87, 4.15, 14.14], [-5.87, 2.77, 16.09], [-7.82, 1.38, 16.09], [-7.82, 5.53, 18.05], [-5.87, 4.15, 18.05], [-5.87, 2.77, 20.0], [-7.82, 1.38, 20.0], [-7.82, 0.0, 21.96], [-5.87, 4.15, 21.96], [-5.87, 2.77, 23.92], [-7.82, 1.38, 23.92], [-7.83, 5.53, 25.87], [-5.86, 4.2, 25.83], [-5.85, 2.91, 27.81], [-7.76, 1.42, 27.8], [-7.65, 0.64, 30.03], [-5.7, 3.72, 30.08], [-5.86, 3.64, 7.06], [-3.9, 0.52, 7.09], [-1.95, 2.75, 8.31], [-15.64, 1.4, 8.3], [-3.9, 0.0, 10.23], [-1.95, 4.15, 10.23], [-1.95, 2.77, 12.18], [-3.91, 1.38, 12.18], [-3.91, 0.0, 14.14], [-1.96, 4.15, 14.14], [-1.96, 2.77, 16.09], [-3.91, 1.38, 16.09], [-3.91, 5.53, 18.05], [-1.96, 4.15, 18.05], [-1.96, 2.77, 20.0], [-3.91, 1.38, 20.0], [-3.91, 0.0, 21.96], [-1.96, 4.15, 21.96], [-1.96, 2.77, 23.92], [-3.91, 1.38, 23.92], [-3.91, 0.04, 25.87], [-1.96, 4.21, 25.83], [-1.96, 2.92, 27.8], [-3.91, 1.52, 27.74], [-3.9, 0.9, 30.02], [-2.09, 3.72, 30.08], [-1.95, 3.64, 7.06], [-15.63, 0.52, 7.09], [-13.68, 2.75, 8.31], [-11.72, 1.4, 8.3], [-15.64, 0.0, 10.23], [-13.68, 4.15, 10.23], [-13.68, 2.77, 12.18], [-15.64, 1.38, 12.18], [0.0, 0.0, 14.14], [-13.69, 4.15, 14.14], [-13.69, 2.77, 16.09], [0.0, 1.38, 16.09], [0.0, 5.53, 18.05], [-13.69, 4.15, 18.05], [-13.69, 2.77, 20.0], [0.0, 1.38, 20.0], [0.0, 0.0, 21.96], [-13.69, 4.15, 21.96], [-13.69, 2.77, 23.92], [0.0, 1.38, 23.92], [-15.63, 0.0, 25.88], [-13.69, 4.1, 25.9], [-13.63, 2.63, 27.8], [-0.06, 1.43, 27.79], [-0.19, 0.67, 30.03], [-13.37, 3.15, 30.11], [-13.68, 3.64, 7.06], [-11.72, 0.52, 7.09], [-11.71, 3.84, 43.38], [-13.28, 2.93, 43.38], [-11.71, 2.0, 41.78], [-11.71, 3.84, 40.12], [-13.28, 2.93, 40.12], [-11.71, 2.0, 38.48], [-11.71, 3.84, 36.84], [-13.28, 2.93, 36.84], [-11.71, 2.02, 35.22], [-11.71, 3.87, 33.55], [-13.27, 2.96, 33.57], [-11.71, 2.04, 31.99], [-14.84, 3.84, 43.38], [-0.76, 2.93, 43.38], [-14.84, 2.0, 41.78], [-14.84, 3.84, 40.12], [-0.76, 2.93, 40.12], [-14.84, 2.0, 38.48], [-14.84, 3.84, 36.84], [-0.76, 2.93, 36.84], [-14.84, 2.01, 35.22], [-14.84, 3.86, 33.56], [-0.76, 2.91, 33.56], [-14.82, 2.03, 32.04], [-13.28, 1.07, 43.38], [-14.84, 0.16, 43.38], [-13.28, 4.76, 41.78], [-13.28, 1.08, 40.12], [-14.84, 0.16, 40.12], [-13.28, 4.77, 38.48], [-13.28, 1.08, 36.84], [-14.84, 0.16, 36.84], [-13.27, 4.78, 35.23], [-13.27, 1.11, 33.55], [-14.84, 0.18, 33.56], [-13.27, 4.8, 32.04], [-2.33, 3.84, 43.38], [-3.89, 2.93, 43.38], [-2.33, 2.0, 41.78], [-2.33, 3.84, 40.12], [-3.89, 2.93, 40.12], [-2.33, 2.0, 38.48], [-2.33, 3.84, 36.84], [-3.89, 2.93, 36.84], [-2.33, 1.99, 35.21], [-2.33, 3.81, 33.56], [-3.89, 2.89, 33.53], [-2.31, 1.97, 32.0], [-0.76, 1.07, 43.38], [-2.33, 0.16, 43.38], [-0.76, 4.76, 41.78], [-0.76, 1.08, 40.12], [-2.33, 0.16, 40.12], [-0.76, 4.77, 38.48], [-0.76, 1.08, 36.84], [-2.33, 0.16, 36.84], [-0.77, 4.76, 35.23], [-0.76, 1.06, 33.57], [-2.33, 0.13, 33.53], [-0.77, 4.75, 32.05], [-5.46, 3.84, 43.38], [-7.02, 2.93, 43.38], [-5.46, 2.0, 41.78], [-5.46, 3.84, 40.12], [-7.02, 2.93, 40.12], [-5.46, 2.0, 38.48], [-5.46, 3.84, 36.84], [-7.02, 2.93, 36.84], [-5.45, 1.99, 35.22], [-5.45, 3.81, 33.56], [-7.02, 2.92, 33.56], [-5.47, 1.98, 32.01], [-3.89, 1.07, 43.38], [-5.46, 0.16, 43.38], [-3.89, 4.76, 41.78], [-3.89, 1.08, 40.12], [-5.46, 0.16, 40.12], [-3.89, 4.77, 38.48], [-3.89, 1.08, 36.84], [-5.46, 0.16, 36.84], [-3.89, 4.75, 35.22], [-3.89, 1.04, 33.54], [-5.45, 0.14, 33.53], [-3.89, 4.7, 31.96], [-8.58, 3.84, 43.38], [-10.15, 2.93, 43.38], [-8.59, 2.0, 41.78], [-8.58, 3.84, 40.12], [-10.15, 2.93, 40.12], [-8.58, 2.0, 38.48], [-8.58, 3.84, 36.84], [-10.15, 2.93, 36.84], [-8.59, 2.01, 35.22], [-8.59, 3.86, 33.56], [-10.16, 2.97, 33.57], [-8.6, 2.03, 32.04], [-7.02, 1.07, 43.38], [-8.59, 0.16, 43.38], [-7.02, 4.76, 41.78], [-7.02, 1.08, 40.12], [-8.58, 0.16, 40.12], [-7.02, 4.77, 38.48], [-7.02, 1.08, 36.84], [-8.58, 0.16, 36.84], [-7.01, 4.76, 35.23], [-7.02, 1.07, 33.57], [-8.58, 0.18, 33.56], [-7.02, 4.75, 32.05], [-10.15, 1.07, 43.38], [-11.71, 0.16, 43.38], [-10.15, 4.76, 41.78], [-10.15, 1.08, 40.12], [-11.71, 0.16, 40.12], [-10.15, 4.77, 38.48], [-10.15, 1.08, 36.84], [-11.71, 0.16, 36.84], [-10.15, 4.78, 35.23], [-10.15, 1.11, 33.55], [-11.71, 0.2, 33.57], [-10.15, 4.8, 32.03]], "largest_force_eV_per_A": 0.043}, "notes_on_the_results": {"known_limit": "The crystals have begun to react or mix, which the values include, where atoms have lost at least half of their shortest bonds to their own crystal and are bonded to the other: 3 Ge of SiGe (from Si to Nb) and 2 Si of SiGe (from Ge to Nb). Against measurements of liquid metals on crystals with a gap, this method's works of separation did worse than predicting no change. They are those of ideal, clean faces, and can be many times the measured ones, above all on diamond, SiC and nitrides. Our DFT code often warns that a k-mesh, which is shifted off Γ, lacks the crystal's symmetry. For 107 bulk crystals with that warning, the HSE06 gaps were within 0.1 eV of VASP's. Its effect on the slabs is untested. A slab of diamond, Si, Ge or a Si–Ge alloy has its far face, away from the interface, capped with hydrogen, which the counts of atoms include.", "warnings": ["Alone, the slab of SiGe has states deep in its gap, as a face that isn't fully reconstructed does. Its bare levels, the dipole and the work may therefore be far from a real surface's."]}, "run_times": ["structure search with the learned potential PET-MAD and D3 (224 atoms): 367 s on 16 vCPUs (Intel Xeon).", "r²SCAN+rVV10 potentials and edges of a bulk crystal in our DFT code (2 atoms): 3 s on 16 vCPUs (AMD EPYC).", "HSE06 band edges of a bulk crystal in our DFT code (2 atoms): 4 s on 16 vCPUs (AMD EPYC).", "r²SCAN+rVV10 relaxation of a slab in our DFT code, 3 runs (104 to 224 atoms): 159 to 2,582 s each on 16 vCPUs (AMD EPYC, Intel Xeon).", "r²SCAN+rVV10 single point of a slab in our DFT code (224 atoms): 423 s on 60 vCPUs (AMD EPYC).", "r²SCAN+rVV10 single point of a slab in our DFT code, 2 runs (104 to 120 atoms): 47 to 207 s each on 16 vCPUs (AMD EPYC, Intel Xeon)."]}